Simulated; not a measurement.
{"formula": "AgInAs2O7", "space_group": "C2/c", "property": "effective masses", "method": {"name": "r²SCAN without spin–orbit coupling or phonons, as the bare bands' conductivity masses, averaged over each edge's carriers at 300 K", "program": "The DFT code and BoltzTraP2 26.3.1"}, "notes": ["A carrier's mass is the harmonic mean over directions.", "The distance to the next band is the least at one k-point, among the states within 0.1 eV of the edge.", "Spin–orbit coupling on its heavy atoms can change the masses markedly.", "Coordinates of k are in the reciprocal axes of the conventional cell.", "The remaining notes are on the crystal's structure and ground state.", "r²SCAN puts Cu's and Ag's filled d levels too high, so such a compound's gap is typically 0.8 to 1.5 eV too narrow, and can close."], "caution": "Some of these results are doubtful; see the notes after them.", "structure": {"cell": {"a": 10.34, "b": 8.767, "c": 14.024, "beta": 109.82}, "sites": [["Ag", "8f", 0.088, 0.1465, 0.1194], ["In", "8f", 0.1395, 0.2676, 0.6412], ["As", "8f", 0.1244, 0.4587, 0.4233], ["As", "8f", 0.1701, 0.0803, 0.8672], ["O", "8f", 0.022, 0.4637, 0.6489], ["O", "8f", 0.0233, 0.0991, 0.8924], ["O", "8f", 0.0958, 0.2999, 0.4809], ["O", "8f", 0.177, 0.0932, 0.3195], ["O", "8f", 0.1944, 0.4006, 0.0176], ["O", "8f", 0.197, 0.2288, 0.8015], ["O", "8f", 0.2416, 0.4309, 0.3675]], "relaxed_in": "r²SCAN", "starting_structure": "a guess, made by putting other elements into another crystal's structure, and relaxing or resizing it with learned potentials"}, "values": {"electron_mass_mₑ": 0.35, "electron_masses_by_direction_mₑ": {"at 12° from a": 0.33, "along b": 0.34, "at 12° from the normal to the ab plane": 0.37}, "electron_density_of_states_mass_mₑ": 0.35, "effective_density_of_conduction_states_at_300_K_per_cm3": 5.1e+18, "conduction_bottom_at": "Γ", "distance_to_the_next_conduction_band_eV": 1.06, "hole_mass_mₑ": 9.9, "hole_masses_by_direction_mₑ": {"at 9° from the normal to the bc plane": 7.3, "along b": 7.9, "at 9° from c": 25}, "hole_density_of_states_mass_mₑ": 9.3, "effective_density_of_valence_states_at_300_K_per_cm3": 7.1e+20, "valence_top_at": "zone-boundary point k = (1, 0, 0)", "distance_to_the_next_valence_band_eV": 0.0}, "ground_state": {"method": "r²SCAN", "program": "dft", "energy_above_hull_meV_per_atom": 0, "magnetic_order": "none"}, "notes_on_the_results": {"notes": ["The gap of these bands, 1.52 eV, is well under HSE06's with spin–orbit coupling, 2.78, so their edges may be other states than the real ones, or have other shapes."], "on_the_method": {"known_error": "We have no test on bands as narrow as its holes', whose masses depend strongly on the functional, and whose real carriers often hop as small polarons."}}, "run_times": {"this_property": ["r²SCAN single point with band energies, 6 runs (44 atoms, 24 k-points): from 10 s (bands at 30 k-points) to 4.1 min (bands at 320 k-points) on 16 vCPUs, summing to 10 min.", "BoltzTraP2, band interpolation and Boltzmann transport (44 atoms, 5 bands, 313 irreducible k-points): 10 s on 4 vCPUs (Intel Xeon).", "Together these used 2.7 vCPU-hours."]}}